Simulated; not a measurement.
{"material": "P-31m Ta₂N(0001) on P2₁/c La₂SiO₅(010)", "family": "metals on semiconductors and insulators", "design": {"substrate": "La2SiO5", "film": "Ta2N", "fit": 1}, "method": "One abrupt interface between two stoichiometric slabs in vacuum, at 0 K, with the film strained to the substrate. Indices are on the axes of each space group's standard setting. Each crystal was relaxed beforehand in r²SCAN+rVV10 in VASP. The learned potential PET-MAD ranked its faces and endings, and with D3 chose the arrangement, and but for magnetic metals and some other magnets set the film's thinning and inner displacements and each slab's far face, which DFT holds as they are. r²SCAN+rVV10 in our DFT code (PAW, 480 eV, dipole correction) relaxed up to 6 Å on each side of the interface, and the same atoms of each slab alone, for up to three pairs of endings. The values are those of the pair with the highest work of separation less the cost of its two cuts, which is the potential's less what the bare slabs gain in DFT. Band edges are those of the unstrained bulk crystals in HSE06, plus any spin–orbit shift from r²SCAN in VASP, lined up by the atoms' potentials in each slab's middle, and followed to the interface along any field there.", "check_against_measurements": {"summary": "The barriers were compared with published measurements on 249 pairs, whatever face was measured and with a pair's two barriers related by its measured gap, and were 0.45 eV off for electrons and 0.53 for holes (root mean square), with the largest misses on wide gaps. Their differences between two substrates under one metal beat predicting none, though for electrons only narrowly without the gaps of over 5 eV, but those between two metals on one substrate didn't: they were 0.44 eV off against 0.38, though 70% of those measured at 0.2 eV or more had the right sign. The works were compared with those of 62 pairs, mostly from liquid drops on ceramics or glass and then raised by 28% (the median by which the solid metals' calculated surface energies exceed their liquids' measured surface tensions), and were 0.76 J/m² too high on average, most of all on nitrides, SiC and diamond, and their differences were worse than predicting none (1.04 against 0.54 J/m²). The dipole is unchecked. Where two metals' barriers were calculated to differ by 0.65 eV or more, the measured difference was typically a third of that, so a ranking of metals is the calculation's, and may not hold in real contacts. The 25 electron barriers that were calculated at 0.6 eV or less, with 1.5 eV or more for holes, were 0.5 eV too low on average. About a fifth of the library was added after this comparison: most of its magnets, ordered alloys and semimetals, every crystal of over 24 atoms, and those with Pr, Nd or a noble gas. Eleven electron barriers with those metals, seven of them Cr's, were then 0.77 eV off, or 0.43 without Cr on BN, which was 2.2 eV too low. Three more were stopped unfinished.", "properties": {"electron barrier": {"bar": "missed, with an error in a change of substrate of 0.63 eV, against a bar of 0.40 and 1.31 for predicting no change", "least_change_taken_as_resolved": "0.65 eV"}, "hole barrier": {"bar": "missed, with an error in a change of substrate of 0.80 eV, against a bar of 0.40 and 1.71 for predicting no change", "least_change_taken_as_resolved": "0.8 eV"}}, "failed": {"a barrier's change between two metals on one substrate": "an error of 0.44 eV, against a bar of 0.40 and 0.38 for predicting no change", "work of separation": "an error in a change of 1.04 J/m², against a bar of 0.45 and 0.54 for predicting no change"}}, "known_limit": "Against measurements of liquid metals on crystals with a gap, this method's works of separation did worse than predicting no change. They are those of ideal, clean faces, and can be many times the measured ones, above all on diamond, SiC and nitrides.", "warnings": ["Only those faces of La₂SiO₅ that have small cells were tried, so it may have one of lower energy.", "Nothing tests how far the two crystals would react in time, or whether this interface could be grown. Other faces, endings or oxygen contents can give very different values."], "substrate": {"formula": "La2SiO5", "space_group": "P2_1/c", "lattice_lengths_A": [9.279, 7.502, 7.012], "face": "(010)", "cells_in_the_ending": 1, "outer_planes_before_relaxing": "O, La₂O₂ at 0.8 Å, SiO at 1.3 Å, O at 1.6 Å", "on_the_relaxed_bare_face": "each element's outermost atom lies at a depth of 0.0 Å for O, 0.9 Å for La and 1.2 Å for Si", "hse06_gap_eV": 6.24, "r2scan_rvv10_gap_without_spin_orbit_coupling_eV": 5.07, "spin_orbit_coupling_included": true, "bare_ionisation_energy_eV": 6.88, "bare_electron_affinity_eV": 0.63}, "film": {"formula": "Ta2N", "space_group": "P-31m", "lattice_lengths_A": [5.279, 5.279, 4.923], "face": "(0001)", "cells_in_the_ending": 1, "outer_planes_before_relaxing": "Ta₃, N at 1.2 Å, Ta₃ at 2.4 Å", "on_the_relaxed_bare_face": "each element's outermost atom lies at a depth of 0.0 Å for Ta and 1.1 Å for N", "note": "The lattice lengths are the unstrained crystal's, and the bare levels the strained film's.", "bare_work_function_eV": 4.89}, "fit": "5 cells of Ta₂N(0001) on 2 of La₂SiO₅(010), with [1-100] along [100], in 123.3 Å² and 295 atoms; the film is strained by +1.8% and +0.4% in the plane and −1.1% along its normal", "values": {"electron_barrier_eV": 1.94, "hole_barrier_eV": 4.31, "work_of_separation_J_per_m2": 1.55, "shortest_distance_across_A": 1.98, "interface_dipole_eV": 2.32}, "standard_errors": {}, "definitions": {"electron_barrier_eV": "The substrate's conduction edge less the Fermi level.", "hole_barrier_eV": "The Fermi level less the substrate's valence edge.", "work_of_separation_J_per_m2": "The energy to part the interface into two relaxed slabs, with the film still strained.", "shortest_distance_across_A": "The shortest distance between an atom of the substrate and one of the film.", "interface_dipole_eV": "How far joining raises the film's levels against the substrate's, from where a common vacuum level puts them."}, "search": ["the learned potential PET-MAD, with D3's dispersion, relaxed 48 placings of 3 pairs of endings, and has a work of separation of 1.66 J/m² for this one", "La₂SiO₅ ends, before relaxing and in one cell of its face, in O, La₂O₂ at 0.8 Å, SiO at 1.3 Å, O at 1.6 Å", "Ta₂N ends, before relaxing and in one cell of its face, in Ta₃, N at 1.2 Å, Ta₃ at 2.4 Å"], "other_endings": ["in the same DFT with Ta₂N ending in N, Ta₃ at 1.2 Å, N at 2.5 Å (the cut goes through a plane of N₂, and leaves it partly filled, with N), which ranks 0.06 J/m² behind: electron barrier 2.29 eV, hole barrier 3.95 eV, dipole +1.91 eV and work of separation 1.29 J/m², with a bare work function of 4.83 eV for Ta₂N and Ta–O nearest across (its joined cell's furthest atom, of O, moved 0.97 Å)", "in the same DFT with Ta₂N ending in N₂, Ta₃ at 1.2 Å, N at 2.5 Å, which ranks 0.67 J/m² behind: electron barrier 3.22 eV, hole barrier 3.03 eV, dipole +0.97 eV and work of separation 0.88 J/m², with a bare work function of 4.82 eV for Ta₂N and Ta–O nearest across (its joined cell's furthest atom, of O, moved 1.09 Å)"], "bonding": "shortest distance across 1.98 Å (Ta–O, the film's atom first); contacts within 1.17 times their covalent radii and 0.7 Å of both atoms' shortest: Ta–O 5.7 per nm² at 1.98–2.38 Å, Ta–La 4.9 per nm² at 2.88–3.50 Å", "structure": {"cell_A": [[-2.962, 8.794, 0.0], [-14.023, 0.0, 0.0], [0.0, 0.0, 48.0]], "symbols": "O La O O La Si O O O O Si La O O La O O La O O La Si O O O O Si La O O La O O La O O La Si O O O O Si La O O La O O La O O La Si O O O O Si La O O La O O La O O La Si O O O O Si La O O La O O La O O La Si O O O O Si La O O La O O La O O La Si O O O O Si La O O La O O La O O La Si O O O O Si La O O La O O La O O La Si O O O O Si La O O La O O La O O La Si O O O O Si La O O La O N N Ta Ta Ta N Ta Ta Ta N N Ta Ta Ta N Ta Ta Ta N N Ta Ta Ta N Ta Ta Ta N N Ta Ta Ta N Ta Ta Ta N N Ta Ta Ta N Ta Ta Ta N N Ta Ta Ta N Ta Ta Ta N N Ta Ta Ta N Ta Ta Ta N N Ta Ta Ta N Ta Ta Ta N N Ta Ta Ta N Ta Ta Ta N N Ta Ta Ta N Ta Ta Ta N N Ta Ta Ta N Ta Ta Ta N N Ta Ta Ta N Ta Ta Ta N N Ta Ta Ta N Ta Ta Ta N N Ta Ta Ta N Ta Ta Ta N N Ta Ta Ta N Ta Ta Ta", "substrate_atoms": 160, "positions_from_the_learned_potential_A": [[-7.29, 3.74, 7.32], [-6.09, 5.48, 8.37], [-14.21, 1.08, 8.11], [-5.99, 7.81, 8.12], [-8.11, 8.63, 8.17], [-7.39, 2.65, 8.48], [-8.26, 6.3, 8.55], [-3.75, 5.42, 8.91], [-6.21, 3.13, 9.53], [-1.72, 2.62, 9.48], [-2.46, 6.11, 9.62], [-1.85, 0.14, 9.8], [-4.22, 0.94, 9.92], [-9.67, 7.7, 10.04], [-3.92, 3.39, 10.32], [-2.1, 5.21, 10.92], [-5.68, 5.25, 10.96], [-7.49, 3.4, 11.68], [-6.06, 7.77, 11.82], [-0.67, 1.0, 11.84], [-5.44, 0.08, 11.87], [-5.89, 6.2, 12.24], [-5.29, 2.57, 12.29], [-2.82, 3.19, 12.56], [-7.14, 5.59, 13.1], [-4.66, 6.22, 13.35], [-4.1, 2.63, 13.4], [-4.57, 8.69, 13.75], [-9.31, 7.8, 13.77], [-3.9, 1.05, 13.81], [-2.47, 5.37, 13.97], [-4.34, 3.58, 14.67], [-7.84, 3.58, 14.71], [-5.97, 5.37, 15.41], [-0.39, 1.05, 15.58], [-5.81, 7.8, 15.62], [-8.07, 8.69, 15.63], [-7.6, 2.63, 15.98], [-8.17, 6.22, 16.04], [-3.64, 5.59, 16.29], [-6.34, 3.2, 16.85], [-1.8, 2.58, 17.1], [-2.37, 6.17, 17.15], [-1.9, 0.1, 17.5], [-4.17, 0.99, 17.52], [-9.58, 7.74, 17.56], [-4.0, 3.42, 17.72], [-2.13, 5.21, 18.42], [-5.64, 5.21, 18.46], [-7.51, 3.42, 19.16], [-6.07, 7.74, 19.33], [-0.66, 0.99, 19.37], [-5.41, 0.1, 19.38], [-5.88, 6.17, 19.73], [-5.31, 2.58, 19.79], [-2.83, 3.2, 20.04], [-7.16, 5.67, 20.59], [-4.66, 6.22, 20.85], [-4.09, 2.62, 20.89], [-4.53, 8.73, 21.29], [-9.33, 7.76, 21.27], [-3.91, 1.06, 21.36], [-2.47, 5.36, 21.46], [-4.3, 3.61, 22.15], [-7.68, 3.48, 21.9], [-6.02, 5.37, 22.78], [-14.28, 1.02, 23.14], [-5.77, 7.81, 23.17], [-8.03, 8.57, 23.16], [-7.54, 2.6, 23.24], [-8.22, 6.16, 23.46], [-3.74, 5.65, 23.95], [-6.4, 3.35, 24.13], [-1.97, 2.44, 24.32], [-2.42, 6.1, 24.8], [-1.85, 0.06, 25.11], [-4.43, 0.8, 25.26], [-9.66, 7.3, 25.37], [-4.13, 3.18, 24.79], [-2.32, 5.09, 26.1], [-14.3, 3.74, 7.32], [-13.11, 5.48, 8.37], [-7.19, 1.08, 8.11], [-13.0, 7.81, 8.12], [-15.13, 8.63, 8.17], [-14.4, 2.65, 8.48], [-15.27, 6.3, 8.55], [-10.76, 5.42, 8.91], [-13.22, 3.13, 9.53], [-8.73, 2.62, 9.48], [-9.47, 6.11, 9.62], [-8.86, 0.14, 9.8], [-11.23, 0.94, 9.92], [-2.66, 7.7, 10.04], [-10.93, 3.39, 10.32], [-9.12, 5.21, 10.92], [-12.69, 5.25, 10.96], [-14.5, 3.4, 11.68], [-13.08, 7.77, 11.82], [-7.68, 1.0, 11.84], [-12.45, 0.08, 11.87], [-12.9, 6.2, 12.24], [-12.31, 2.57, 12.29], [-9.83, 3.19, 12.56], [-14.15, 5.59, 13.1], [-11.68, 6.22, 13.35], [-11.11, 2.63, 13.4], [-11.58, 8.69, 13.75], [-16.33, 7.8, 13.77], [-10.91, 1.05, 13.81], [-9.48, 5.37, 13.97], [-11.35, 3.58, 14.67], [-14.85, 3.58, 14.71], [-12.98, 5.37, 15.41], [-7.41, 1.05, 15.58], [-12.82, 7.8, 15.62], [-15.08, 8.69, 15.63], [-14.61, 2.63, 15.98], [-15.18, 6.22, 16.04], [-10.65, 5.59, 16.29], [-13.35, 3.2, 16.85], [-8.82, 2.58, 17.1], [-9.38, 6.17, 17.15], [-8.91, 0.1, 17.5], [-11.18, 0.99, 17.52], [-16.59, 7.74, 17.56], [-11.01, 3.42, 17.72], [-9.14, 5.21, 18.42], [-12.65, 5.21, 18.46], [-14.52, 3.42, 19.16], [-13.09, 7.74, 19.33], [-7.67, 0.99, 19.37], [-12.42, 0.1, 19.38], [-12.89, 6.17, 19.73], [-12.32, 2.58, 19.79], [-9.84, 3.2, 20.04], [-14.17, 5.62, 20.59], [-11.7, 6.24, 20.86], [-11.11, 2.6, 20.88], [-11.57, 8.74, 21.25], [-16.28, 7.77, 21.4], [-10.94, 1.05, 21.36], [-9.5, 5.39, 21.33], [-11.37, 3.6, 22.11], [-14.87, 3.49, 22.1], [-13.07, 5.36, 22.8], [-7.1, 1.02, 23.0], [-12.85, 7.8, 23.19], [-15.09, 8.6, 23.29], [-14.63, 2.61, 23.45], [-15.25, 6.1, 23.68], [-10.72, 5.58, 23.71], [-13.37, 3.33, 24.19], [-8.99, 2.3, 23.9], [-9.39, 5.91, 24.58], [-8.7, 0.09, 24.92], [-10.93, 1.02, 25.4], [-16.44, 7.67, 25.34], [-11.01, 3.23, 24.65], [-9.01, 4.6, 25.45], [-11.55, 6.34, 40.68], [-9.53, 8.69, 40.68], [-6.27, 1.63, 39.77], [-8.2, 7.56, 39.75], [-11.18, 8.06, 39.77], [-8.54, 5.74, 38.56], [-7.9, 1.05, 37.37], [-4.9, 0.46, 37.38], [-9.88, 6.91, 37.37], [-11.56, 6.33, 36.15], [-9.53, 8.67, 36.15], [-6.24, 1.63, 34.92], [-8.21, 7.5, 34.91], [-11.21, 8.08, 34.91], [-8.55, 5.73, 33.71], [-7.92, 1.07, 32.49], [-4.93, 0.45, 32.53], [-9.88, 6.91, 32.51], [-11.55, 6.33, 31.3], [-9.54, 8.68, 31.28], [-6.24, 1.63, 30.02], [-8.23, 7.51, 30.04], [-11.25, 8.12, 30.11], [-8.57, 5.82, 28.76], [-7.83, 1.09, 27.84], [-4.76, 0.7, 27.22], [-9.8, 7.13, 27.45], [-12.58, 1.06, 40.68], [-10.56, 3.41, 40.68], [-10.26, 5.15, 39.77], [-9.22, 2.28, 39.75], [-12.2, 2.79, 39.77], [-9.57, 0.47, 38.56], [-11.89, 4.57, 37.37], [-8.89, 3.98, 37.38], [-10.91, 1.63, 37.37], [-12.58, 1.05, 36.15], [-10.56, 3.39, 36.15], [-10.23, 5.15, 34.92], [-9.24, 2.22, 34.91], [-12.23, 2.81, 34.91], [-9.58, 0.46, 33.71], [-11.88, 4.57, 32.52], [-8.89, 3.98, 32.5], [-10.9, 1.63, 32.52], [-12.58, 1.02, 31.32], [-10.56, 3.43, 31.3], [-10.22, 5.22, 29.98], [-9.31, 2.29, 29.98], [-12.26, 2.8, 30.14], [-9.63, 0.46, 28.85], [-11.71, 4.32, 27.84], [-8.88, 4.16, 27.43], [-10.91, 1.35, 27.37], [-6.53, 8.1, 40.68], [-1.55, 1.66, 40.68], [-1.25, 3.39, 39.77], [-0.22, 0.52, 39.75], [-3.2, 1.03, 39.77], [-3.53, 7.5, 38.56], [-2.88, 2.81, 37.37], [-13.91, 2.22, 37.38], [-4.86, 8.67, 37.37], [-6.54, 8.09, 36.15], [-1.56, 1.63, 36.15], [-1.22, 3.39, 34.92], [-0.23, 0.46, 34.91], [-3.23, 1.05, 34.91], [-3.53, 7.49, 33.71], [-2.89, 2.79, 32.51], [-13.91, 2.2, 32.54], [-4.87, 8.65, 32.53], [-6.55, 8.07, 31.3], [-1.57, 1.6, 31.3], [-1.21, 3.32, 30.06], [-0.22, 0.4, 30.11], [-3.29, 1.02, 30.07], [-3.47, 7.44, 28.88], [-2.78, 2.8, 27.79], [-13.79, 2.04, 27.78], [-1.92, 0.0, 27.93], [-2.54, 4.58, 40.68], [-14.55, 6.93, 40.68], [-14.25, 8.66, 39.77], [-13.21, 5.8, 39.75], [-2.17, 6.3, 39.77], [-13.56, 3.98, 38.56], [-15.88, 8.08, 37.37], [-12.88, 7.5, 37.38], [-14.9, 5.15, 37.37], [-2.55, 4.57, 36.15], [-14.55, 6.91, 36.15], [-14.22, 8.66, 34.92], [-13.23, 5.74, 34.91], [-2.2, 6.32, 34.91], [-13.57, 3.97, 33.71], [-15.87, 8.05, 32.53], [-12.88, 7.5, 32.51], [-14.9, 5.14, 32.51], [-2.53, 4.56, 31.28], [-14.54, 6.9, 31.28], [-14.22, 8.68, 30.05], [-13.21, 5.7, 30.08], [-2.14, 6.28, 29.98], [-13.55, 3.92, 28.87], [-16.04, 8.07, 27.46], [-12.78, 7.25, 27.85], [-14.84, 5.08, 27.68], [-7.56, 2.82, 40.68], [-5.54, 5.17, 40.68], [-5.24, 6.91, 39.77], [-4.21, 4.04, 39.75], [-7.19, 4.55, 39.77], [-4.56, 2.23, 38.56], [-6.87, 6.33, 37.37], [-3.88, 5.74, 37.38], [-5.89, 3.39, 37.37], [-7.57, 2.81, 36.15], [-5.54, 5.15, 36.15], [-5.21, 6.91, 34.92], [-4.22, 3.98, 34.91], [-7.22, 4.56, 34.91], [-4.56, 2.22, 33.71], [-6.89, 6.32, 32.5], [-3.87, 5.72, 32.52], [-5.9, 3.39, 32.5], [-7.59, 2.82, 31.24], [-5.57, 5.15, 31.27], [-5.19, 6.89, 30.08], [-4.21, 4.0, 30.07], [-7.25, 4.59, 29.99], [-4.56, 2.24, 28.87], [-6.74, 6.56, 27.75], [-3.97, 5.66, 27.67], [-5.93, 3.5, 27.76]], "relaxed_positions_A": [[-7.29, 3.74, 7.32], [-6.09, 5.48, 8.37], [-14.21, 1.08, 8.11], [-5.99, 7.81, 8.12], [-8.11, 8.63, 8.17], [-7.39, 2.65, 8.48], [-8.26, 6.3, 8.55], [-3.75, 5.42, 8.91], [-6.21, 3.13, 9.53], [-1.72, 2.62, 9.48], [-2.46, 6.11, 9.62], [-1.85, 0.14, 9.8], [-4.22, 0.94, 9.92], [-9.67, 7.7, 10.04], [-3.92, 3.39, 10.32], [-2.1, 5.21, 10.92], [-5.68, 5.25, 10.96], [-7.49, 3.4, 11.68], [-6.06, 7.77, 11.82], [-0.67, 1.0, 11.84], [-5.44, 0.08, 11.87], [-5.89, 6.2, 12.24], [-5.29, 2.57, 12.29], [-2.82, 3.19, 12.56], [-7.14, 5.59, 13.1], [-4.66, 6.22, 13.35], [-4.1, 2.63, 13.4], [-4.57, 8.69, 13.75], [-9.31, 7.8, 13.77], [-3.9, 1.05, 13.81], [-2.47, 5.37, 13.97], [-4.34, 3.58, 14.67], [-7.84, 3.58, 14.71], [-5.97, 5.37, 15.41], [-0.39, 1.05, 15.58], [-5.81, 7.8, 15.62], [-8.07, 8.69, 15.63], [-7.6, 2.63, 15.98], [-8.17, 6.22, 16.04], [-3.64, 5.59, 16.29], [-6.34, 3.2, 16.85], [-1.8, 2.58, 17.1], [-2.37, 6.17, 17.15], [-1.9, 0.1, 17.5], [-4.17, 0.99, 17.52], [-9.58, 7.74, 17.56], [-4.0, 3.42, 17.72], [-2.13, 5.21, 18.42], [-5.64, 5.21, 18.46], [-7.51, 3.42, 19.16], [-6.07, 7.74, 19.33], [-0.66, 0.99, 19.37], [-5.41, 0.1, 19.38], [-5.88, 6.17, 19.73], [-5.31, 2.58, 19.79], [-2.83, 3.2, 20.04], [-7.16, 5.65, 20.58], [-4.65, 6.22, 20.84], [-4.09, 2.62, 20.9], [-4.53, 8.72, 21.29], [-9.32, 7.77, 21.24], [-3.91, 1.06, 21.36], [-2.47, 5.37, 21.47], [-4.29, 3.61, 22.16], [-7.7, 3.48, 21.89], [-6.02, 5.36, 22.81], [-14.27, 1.01, 23.1], [-5.78, 7.81, 23.15], [-8.04, 8.57, 23.19], [-7.55, 2.59, 23.23], [-8.22, 6.17, 23.46], [-3.72, 5.65, 23.89], [-6.4, 3.34, 24.12], [-2.0, 2.41, 24.25], [-2.41, 6.12, 24.75], [-1.81, 0.05, 25.04], [-4.41, 0.79, 25.27], [-9.63, 7.33, 25.39], [-4.12, 3.2, 24.83], [-2.31, 5.1, 26.04], [-14.3, 3.74, 7.32], [-13.11, 5.48, 8.37], [-7.19, 1.08, 8.11], [-13.0, 7.81, 8.12], [-15.13, 8.63, 8.17], [-14.4, 2.65, 8.48], [-15.27, 6.3, 8.55], [-10.76, 5.42, 8.91], [-13.22, 3.13, 9.53], [-8.73, 2.62, 9.48], [-9.47, 6.11, 9.62], [-8.86, 0.14, 9.8], [-11.23, 0.94, 9.92], [-2.66, 7.7, 10.04], [-10.93, 3.39, 10.32], [-9.12, 5.21, 10.92], [-12.69, 5.25, 10.96], [-14.5, 3.4, 11.68], [-13.08, 7.77, 11.82], [-7.68, 1.0, 11.84], [-12.45, 0.08, 11.87], [-12.9, 6.2, 12.24], [-12.31, 2.57, 12.29], [-9.83, 3.19, 12.56], [-14.15, 5.59, 13.1], [-11.68, 6.22, 13.35], [-11.11, 2.63, 13.4], [-11.58, 8.69, 13.75], [-16.33, 7.8, 13.77], [-10.91, 1.05, 13.81], [-9.48, 5.37, 13.97], [-11.35, 3.58, 14.67], [-14.85, 3.58, 14.71], [-12.98, 5.37, 15.41], [-7.41, 1.05, 15.58], [-12.82, 7.8, 15.62], [-15.08, 8.69, 15.63], [-14.61, 2.63, 15.98], [-15.18, 6.22, 16.04], [-10.65, 5.59, 16.29], [-13.35, 3.2, 16.85], [-8.82, 2.58, 17.1], [-9.38, 6.17, 17.15], [-8.91, 0.1, 17.5], [-11.18, 0.99, 17.52], [-16.59, 7.74, 17.56], [-11.01, 3.42, 17.72], [-9.14, 5.21, 18.42], [-12.65, 5.21, 18.46], [-14.52, 3.42, 19.16], [-13.09, 7.74, 19.33], [-7.67, 0.99, 19.37], [-12.42, 0.1, 19.38], [-12.89, 6.17, 19.73], [-12.32, 2.58, 19.79], [-9.84, 3.2, 20.04], [-14.17, 5.61, 20.59], [-11.69, 6.24, 20.85], [-11.11, 2.61, 20.89], [-11.57, 8.73, 21.28], [-16.28, 7.79, 21.35], [-10.94, 1.05, 21.36], [-9.5, 5.38, 21.36], [-11.35, 3.61, 22.12], [-14.86, 3.49, 22.04], [-13.05, 5.37, 22.84], [-7.11, 1.01, 22.98], [-12.84, 7.82, 23.18], [-15.06, 8.63, 23.31], [-14.63, 2.61, 23.39], [-15.24, 6.12, 23.63], [-10.71, 5.62, 23.68], [-13.39, 3.32, 24.16], [-9.01, 2.3, 23.91], [-9.4, 5.95, 24.58], [-8.72, 0.11, 24.97], [-11.01, 1.01, 25.38], [-16.45, 7.67, 25.3], [-11.0, 3.26, 24.69], [-9.09, 4.64, 25.47], [-11.53, 6.3, 40.69], [-9.52, 8.65, 40.69], [-6.25, 1.59, 39.78], [-8.18, 7.52, 39.76], [-11.16, 8.02, 39.79], [-8.53, 5.7, 38.57], [-7.88, 1.01, 37.39], [-4.89, 0.42, 37.39], [-9.86, 6.87, 37.38], [-11.54, 6.29, 36.16], [-9.52, 8.63, 36.17], [-6.22, 1.59, 34.93], [-8.19, 7.46, 34.93], [-11.19, 8.04, 34.93], [-8.53, 5.69, 33.73], [-7.9, 1.0, 32.5], [-4.91, 0.41, 32.54], [-9.87, 6.87, 32.52], [-11.53, 6.29, 31.28], [-9.53, 8.63, 31.28], [-6.23, 1.57, 30.01], [-8.19, 7.46, 30.05], [-11.23, 8.06, 30.06], [-8.54, 5.77, 28.78], [-7.89, 1.17, 27.82], [-4.74, 0.69, 27.21], [-9.78, 7.18, 27.53], [-12.56, 1.02, 40.69], [-10.54, 3.37, 40.69], [-10.24, 5.11, 39.78], [-9.21, 2.24, 39.76], [-12.19, 2.75, 39.79], [-9.55, 0.43, 38.57], [-11.87, 4.53, 37.39], [-8.88, 3.94, 37.39], [-10.89, 1.59, 37.38], [-12.57, 1.01, 36.16], [-10.54, 3.35, 36.17], [-10.21, 5.11, 34.93], [-9.22, 2.18, 34.93], [-12.22, 2.77, 34.93], [-9.56, 0.42, 33.73], [-11.88, 4.53, 32.52], [-8.88, 3.93, 32.52], [-10.89, 1.59, 32.54], [-12.56, 0.97, 31.32], [-10.53, 3.38, 31.29], [-10.2, 5.16, 29.99], [-9.27, 2.22, 30.0], [-12.23, 2.75, 30.14], [-9.62, 0.42, 28.85], [-11.74, 4.31, 27.84], [-8.87, 4.14, 27.44], [-10.91, 1.35, 27.37], [-6.51, 8.06, 40.69], [-1.54, 1.62, 40.69], [-1.23, 3.35, 39.78], [-0.2, 0.48, 39.76], [-3.18, 0.99, 39.79], [-3.51, 7.46, 38.57], [-2.87, 2.77, 37.39], [-13.89, 2.18, 37.39], [-4.84, 8.63, 37.38], [-6.52, 8.05, 36.16], [-1.54, 1.6, 36.17], [-1.21, 3.35, 34.93], [-0.21, 0.42, 34.93], [-3.21, 1.01, 34.93], [-3.52, 7.45, 33.73], [-2.88, 2.75, 32.52], [-13.9, 2.17, 32.54], [-4.86, 8.61, 32.54], [-6.53, 8.02, 31.31], [-1.55, 1.56, 31.31], [-1.18, 3.3, 30.08], [-0.19, 0.38, 30.1], [-3.26, 0.98, 30.08], [-3.46, 7.42, 28.88], [-2.7, 2.69, 27.83], [-13.83, 2.01, 27.77], [-1.91, -0.05, 27.91], [-2.52, 4.54, 40.69], [-14.53, 6.89, 40.69], [-14.23, 8.63, 39.78], [-13.2, 5.76, 39.76], [-2.15, 6.26, 39.79], [-13.54, 3.94, 38.57], [-15.86, 8.05, 37.39], [-12.86, 7.46, 37.39], [-14.88, 5.11, 37.38], [-2.53, 4.53, 36.16], [-14.53, 6.87, 36.17], [-14.2, 8.63, 34.93], [-13.21, 5.7, 34.93], [-2.18, 6.28, 34.93], [-13.55, 3.94, 33.73], [-15.87, 8.02, 32.53], [-12.88, 7.45, 32.53], [-14.88, 5.1, 32.52], [-2.53, 4.52, 31.28], [-14.53, 6.86, 31.28], [-14.21, 8.62, 30.03], [-13.2, 5.65, 30.08], [-2.14, 6.24, 30.0], [-13.54, 3.87, 28.9], [-16.01, 8.02, 27.46], [-12.81, 7.23, 27.84], [-14.85, 5.0, 27.63], [-7.54, 2.78, 40.69], [-5.53, 5.13, 40.69], [-5.22, 6.87, 39.78], [-4.19, 4.0, 39.76], [-7.17, 4.51, 39.79], [-4.54, 2.19, 38.57], [-6.86, 6.29, 37.39], [-3.86, 5.7, 37.39], [-5.87, 3.35, 37.38], [-7.55, 2.77, 36.16], [-5.53, 5.11, 36.17], [-5.2, 6.87, 34.93], [-4.2, 3.94, 34.93], [-7.2, 4.53, 34.93], [-4.54, 2.18, 33.73], [-6.87, 6.26, 32.52], [-3.85, 5.68, 32.53], [-5.88, 3.33, 32.5], [-7.57, 2.76, 31.24], [-5.54, 5.1, 31.28], [-5.15, 6.85, 30.09], [-4.21, 3.92, 30.06], [-7.21, 4.54, 30.01], [-4.56, 2.18, 28.87], [-6.7, 6.45, 27.76], [-3.95, 5.6, 27.69], [-5.89, 3.48, 27.74]], "largest_force_eV_per_A": 0.068}, "run_times": ["structure search with the learned potential PET-MAD and D3 (295 atoms): 986 s on 16 vCPUs (AMD EPYC).", "r²SCAN+rVV10 potentials and edges of a bulk crystal in our DFT code (32 atoms): 19 s on 16 vCPUs (Intel Xeon).", "HSE06 band edges of a bulk crystal in our DFT code (32 atoms): 12 s on 60 vCPUs (AMD EPYC).", "r²SCAN+rVV10 relaxation of a slab in our DFT code, 8 runs (135 to 295 atoms): 89 to 4,335 s each on 16 vCPUs (AMD EPYC, Intel Xeon).", "r²SCAN+rVV10 single point of a slab in our DFT code, 3 runs (295 atoms): 397 to 427 s each on 60 vCPUs (AMD EPYC, Intel Xeon).", "r²SCAN+rVV10 single point of a slab in our DFT code, 4 runs (135 to 160 atoms): 44 to 183 s each on 16 vCPUs (AMD EPYC, Intel Xeon)."]}